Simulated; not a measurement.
{"material": "Pmmn Cu₃Al(100) on P-3m1 MgBe₂N₂(0001)", "family": "metals on semiconductors and insulators", "design": {"substrate": "MgBe2N2", "film": "Cu3Al", "fit": 1}, "method": "One abrupt interface between two stoichiometric slabs in vacuum, at 0 K, with the film strained to the substrate. Indices are on the axes of each space group's standard setting. Each crystal was relaxed beforehand in r²SCAN+rVV10 in VASP. The learned potential PET-MAD ranked its faces and endings, and with D3 chose the arrangement, and but for magnetic metals and some other magnets set the film's thinning and inner displacements and each slab's far face, which DFT holds as they are. r²SCAN+rVV10 in our DFT code (PAW, 480 eV, dipole correction) relaxed up to 6 Å on each side of the interface, and the same atoms of each slab alone, for up to three pairs of endings. The values are those of the pair with the highest work of separation less the cost of its two cuts, which is the potential's less what the bare slabs gain in DFT. Band edges are those of the unstrained bulk crystals in HSE06, plus any spin–orbit shift from r²SCAN in VASP, lined up by the atoms' potentials in each slab's middle, and followed to the interface along any field there.", "check_against_measurements": {"summary": "The barriers were compared with published measurements on 249 pairs, whatever face was measured and with a pair's two barriers related by its measured gap, and were 0.45 eV off for electrons and 0.53 for holes (root mean square), with the largest misses on wide gaps. Their differences between two substrates under one metal beat predicting none, though for electrons only narrowly without the gaps of over 5 eV, but those between two metals on one substrate didn't: they were 0.44 eV off against 0.38, though 70% of those measured at 0.2 eV or more had the right sign. The works were compared with those of 62 pairs, mostly from liquid drops on ceramics or glass and then raised by 28% (the median by which the solid metals' calculated surface energies exceed their liquids' measured surface tensions), and were 0.76 J/m² too high on average, most of all on nitrides, SiC and diamond, and their differences were worse than predicting none (1.04 against 0.54 J/m²). The dipole is unchecked. Where two metals' barriers were calculated to differ by 0.65 eV or more, the measured difference was typically a third of that, so a ranking of metals is the calculation's, and may not hold in real contacts. The 25 electron barriers that were calculated at 0.6 eV or less, with 1.5 eV or more for holes, were 0.5 eV too low on average. About a fifth of the library was added after this comparison: most of its magnets, ordered alloys and semimetals, every crystal of over 24 atoms, and those with Pr, Nd or a noble gas. Eleven electron barriers with those metals, seven of them Cr's, were then 0.77 eV off, or 0.43 without Cr on BN, which was 2.2 eV too low. Three more were stopped unfinished.", "properties": {"electron barrier": {"bar": "missed, with an error in a change of substrate of 0.63 eV, against a bar of 0.40 and 1.31 for predicting no change", "least_change_taken_as_resolved": "0.65 eV"}, "hole barrier": {"bar": "missed, with an error in a change of substrate of 0.80 eV, against a bar of 0.40 and 1.71 for predicting no change", "least_change_taken_as_resolved": "0.8 eV"}}, "failed": {"a barrier's change between two metals on one substrate": "an error of 0.44 eV, against a bar of 0.40 and 0.38 for predicting no change", "work of separation": "an error in a change of 1.04 J/m², against a bar of 0.45 and 0.54 for predicting no change"}}, "known_limit": "Against measurements of liquid metals on crystals with a gap, this method's works of separation did worse than predicting no change. They are those of ideal, clean faces, and can be many times the measured ones, above all on diamond, SiC and nitrides.", "warnings": ["Nothing tests how far the two crystals would react in time, or whether this interface could be grown. Other faces, endings or oxygen contents can give very different values."], "substrate": {"formula": "MgBe2N2", "space_group": "P-3m1", "lattice_lengths_A": [2.937, 2.937, 5.053], "face": "(0001)", "cells_in_the_ending": 1, "outer_planes_before_relaxing": "Be, N at 0.5 Å, Mg at 1.9 Å", "on_the_relaxed_bare_face": "each element's outermost atom lies at a depth of 0.0 Å for Be, 0.3 Å for N and 1.8 Å for Mg", "hse06_gap_eV": 5.43, "r2scan_rvv10_gap_without_spin_orbit_coupling_eV": 4.77, "spin_orbit_coupling_included": false, "bare_ionisation_energy_eV": 5.25, "bare_electron_affinity_eV": -0.17}, "film": {"formula": "Cu3Al", "space_group": "Pmmn", "lattice_lengths_A": [4.175, 5.096, 4.498], "face": "(100)", "cells_in_the_ending": 1, "outer_planes_before_relaxing": "Cu₃Al, Cu₃Al at 2.1 Å", "on_the_relaxed_bare_face": "each element's outermost atom lies at a depth of 0.0 Å for Al and 0.1 Å for Cu", "note": "The lattice lengths are the unstrained crystal's, and the bare levels the strained film's.", "bare_work_function_eV": 4.92}, "fit": "2 cells of Cu₃Al(100) on 6 of MgBe₂N₂(0001), with [010] along [1-100], in 44.8 Å² and 168 atoms; the film is strained by −0.2% and −2.1% in the plane and +0.7% along its normal", "values": {"electron_barrier_eV": 3.67, "hole_barrier_eV": 1.76, "work_of_separation_J_per_m2": 0.75, "shortest_distance_across_A": 2.04, "interface_dipole_eV": 1.42}, "standard_errors": {}, "definitions": {"electron_barrier_eV": "The substrate's conduction edge less the Fermi level.", "hole_barrier_eV": "The Fermi level less the substrate's valence edge.", "work_of_separation_J_per_m2": "The energy to part the interface into two relaxed slabs, with the film still strained.", "shortest_distance_across_A": "The shortest distance between an atom of the substrate and one of the film.", "interface_dipole_eV": "How far joining raises the film's levels against the substrate's, from where a common vacuum level puts them."}, "search": ["the learned potential PET-MAD, with D3's dispersion, relaxed 32 placings, and has a work of separation of 1.29 J/m² for this one", "MgBe₂N₂ ends, before relaxing and in one cell of its face, in Be, N at 0.5 Å, Mg at 1.9 Å", "Cu₃Al ends, before relaxing and in one cell of its face, in Cu₃Al, Cu₃Al at 2.1 Å"], "other_endings": [], "bonding": "shortest distance across 2.04 Å (Al–N, the film's atom first); contacts within 1.17 times their covalent radii and 0.7 Å of both atoms' shortest: Al–N 2.2 per nm² at 2.04 Å, Cu–Be 15.6 per nm² at 2.52–2.67 Å", "structure": {"cell_A": [[0.0, 5.087, 0.0], [-8.812, 0.0, 0.0], [0.0, 0.0, 44.8]], "symbols": "Be N Mg N Be Be N Mg N Be Be N Mg N Be Be N Mg N Be Be N Mg N Be Be N Mg N Be Be N Mg N Be Be N Mg N Be Be N Mg N Be Be N Mg N Be Be N Mg N Be Be N Mg N Be Be N Mg N Be Be N Mg N Be Be N Mg N Be Be N Mg N Be Be N Mg N Be Be N Mg N Be Be N Mg N Be Be N Mg N Be Be N Mg N Be Be N Mg N Be Be N Mg N Be Be N Mg N Be Cu Cu Cu Al Cu Cu Cu Al Cu Cu Cu Al Cu Cu Cu Al Cu Cu Cu Al Cu Cu Cu Al Cu Cu Cu Al Cu Cu Cu Al Cu Cu Cu Al Cu Cu Cu Al Cu Cu Cu Al Cu Cu Cu Al", "substrate_atoms": 120, "positions_from_the_learned_potential_A": [[-4.4, 0.85, 6.6], [-5.87, 1.7, 6.94], [-5.87, 0.0, 8.39], [-4.4, 0.85, 9.79], [-5.87, 1.7, 10.26], [-4.41, 0.85, 11.56], [-5.87, 1.7, 12.03], [-5.87, 0.0, 13.43], [-4.41, 0.85, 14.83], [-5.87, 1.7, 15.31], [-4.41, 0.85, 16.61], [-5.87, 1.7, 17.09], [-5.87, 0.0, 18.48], [-4.41, 0.85, 19.88], [-5.87, 1.7, 20.36], [-4.41, 0.85, 21.65], [-5.87, 1.69, 22.12], [-5.88, 0.0, 23.51], [-4.41, 0.85, 24.95], [-5.87, 1.7, 25.39], [-5.87, 3.39, 6.6], [-7.34, 4.24, 6.94], [-7.34, 2.55, 8.39], [-5.87, 3.39, 9.79], [-7.34, 4.24, 10.26], [-5.87, 3.39, 11.56], [-7.34, 4.24, 12.03], [-7.34, 2.54, 13.43], [-5.87, 3.39, 14.83], [-7.34, 4.24, 15.31], [-5.87, 3.39, 16.61], [-7.34, 4.24, 17.09], [-7.34, 2.54, 18.48], [-5.87, 3.39, 19.88], [-7.34, 4.24, 20.36], [-5.87, 3.39, 21.65], [-7.35, 4.24, 22.13], [-7.32, 2.53, 23.54], [-5.87, 3.4, 24.9], [-7.27, 4.28, 25.39], [-1.47, 0.85, 6.6], [-2.94, 1.7, 6.94], [-2.93, 0.0, 8.39], [-1.46, 0.85, 9.79], [-2.93, 1.7, 10.26], [-1.47, 0.85, 11.56], [-2.94, 1.7, 12.03], [-2.94, 0.0, 13.43], [-1.47, 0.85, 14.83], [-2.94, 1.7, 15.31], [-1.47, 0.85, 16.61], [-2.94, 1.7, 17.09], [-2.94, 0.0, 18.48], [-1.47, 0.85, 19.88], [-2.94, 1.7, 20.36], [-1.47, 0.85, 21.65], [-2.94, 1.69, 22.12], [-2.93, 0.0, 23.51], [-1.47, 0.84, 24.88], [-2.94, 1.7, 25.39], [-2.93, 3.39, 6.6], [-4.4, 4.24, 6.94], [-4.4, 2.55, 8.39], [-2.93, 3.39, 9.79], [-4.4, 4.24, 10.26], [-2.94, 3.39, 11.56], [-4.41, 4.24, 12.03], [-4.41, 2.54, 13.43], [-2.94, 3.39, 14.83], [-4.41, 4.24, 15.31], [-2.94, 3.39, 16.61], [-4.41, 4.24, 17.09], [-4.41, 2.54, 18.48], [-2.94, 3.39, 19.88], [-4.41, 4.24, 20.36], [-2.94, 3.39, 21.65], [-4.41, 4.24, 22.11], [-4.4, 2.55, 23.53], [-2.94, 3.4, 24.89], [-4.41, 4.26, 25.35], [-7.34, 0.85, 6.6], [-8.81, 1.7, 6.94], [-8.81, 0.0, 8.39], [-7.34, 0.85, 9.79], [-8.81, 1.7, 10.26], [-7.34, 0.85, 11.56], [-0.0, 1.7, 12.03], [0.0, 0.0, 13.43], [-7.34, 0.85, 14.83], [-0.0, 1.7, 15.31], [-7.34, 0.85, 16.61], [-0.0, 1.7, 17.09], [0.0, 0.0, 18.48], [-7.34, 0.85, 19.88], [-0.0, 1.7, 20.36], [-7.34, 0.85, 21.65], [-0.0, 1.7, 22.13], [-8.81, 0.01, 23.52], [-7.34, 0.84, 24.87], [-8.81, 1.6, 25.4], [-8.81, 3.39, 6.6], [-1.47, 4.24, 6.94], [-1.46, 2.55, 8.39], [-8.81, 3.39, 9.79], [-1.47, 4.24, 10.26], [-0.0, 3.39, 11.56], [-1.47, 4.24, 12.03], [-1.47, 2.54, 13.43], [-0.0, 3.39, 14.83], [-1.47, 4.24, 15.31], [-0.0, 3.39, 16.61], [-1.47, 4.24, 17.09], [-1.47, 2.54, 18.48], [-0.0, 3.39, 19.88], [-1.47, 4.24, 20.36], [-8.81, 3.39, 21.66], [-1.46, 4.24, 22.13], [-1.49, 2.53, 23.54], [-8.81, 3.38, 25.17], [-1.54, 4.28, 25.39], [-7.33, 3.3, 38.11], [-5.13, 2.03, 38.11], [-5.13, 4.57, 38.11], [-7.33, 0.76, 38.2], [-4.41, 0.76, 36.02], [-6.61, 2.02, 36.02], [-6.61, 4.59, 36.02], [-4.42, 3.3, 36.03], [-7.34, 3.3, 33.94], [-5.14, 2.03, 33.94], [-5.14, 4.57, 33.94], [-7.34, 0.76, 33.94], [-4.41, 0.76, 31.84], [-6.61, 2.03, 31.86], [-6.61, 4.57, 31.85], [-4.42, 3.3, 31.86], [-7.36, 3.3, 29.74], [-5.15, 2.01, 29.77], [-5.13, 4.58, 29.76], [-7.34, 0.75, 29.81], [-4.4, 0.75, 27.37], [-6.62, 2.03, 27.72], [-6.58, 4.58, 27.71], [-4.37, 3.25, 27.77], [-2.93, 3.3, 38.11], [-0.72, 2.03, 38.11], [-0.72, 4.57, 38.11], [-2.93, 0.76, 38.2], [-0.0, 0.76, 36.02], [-2.21, 2.02, 36.02], [-2.21, 4.59, 36.02], [-0.01, 3.3, 36.03], [-2.94, 3.3, 33.94], [-0.74, 2.03, 33.94], [-0.74, 4.57, 33.94], [-2.93, 0.76, 33.94], [-0.01, 0.76, 31.85], [-2.2, 2.03, 31.86], [-2.2, 4.58, 31.85], [-0.01, 3.31, 31.83], [-2.93, 3.3, 29.83], [-0.73, 2.04, 29.75], [-0.73, 4.56, 29.73], [-2.96, 0.77, 29.73], [-8.79, 0.77, 27.72], [-2.16, 2.03, 27.71], [-2.2, 4.56, 27.71], [-8.8, 3.34, 27.25]], "relaxed_positions_A": [[-4.4, 0.85, 6.6], [-5.87, 1.7, 6.94], [-5.87, 0.0, 8.39], [-4.4, 0.85, 9.79], [-5.87, 1.7, 10.26], [-4.41, 0.85, 11.56], [-5.87, 1.7, 12.03], [-5.87, 0.0, 13.43], [-4.41, 0.85, 14.83], [-5.87, 1.7, 15.31], [-4.41, 0.85, 16.61], [-5.87, 1.7, 17.09], [-5.87, 0.0, 18.48], [-4.41, 0.85, 19.88], [-5.87, 1.7, 20.36], [-4.41, 0.85, 21.65], [-5.87, 1.69, 22.13], [-5.88, -0.0, 23.52], [-4.41, 0.85, 25.02], [-5.89, 1.7, 25.38], [-5.87, 3.39, 6.6], [-7.34, 4.24, 6.94], [-7.34, 2.55, 8.39], [-5.87, 3.39, 9.79], [-7.34, 4.24, 10.26], [-5.87, 3.39, 11.56], [-7.34, 4.24, 12.03], [-7.34, 2.54, 13.43], [-5.87, 3.39, 14.83], [-7.34, 4.24, 15.31], [-5.87, 3.39, 16.61], [-7.34, 4.24, 17.09], [-7.34, 2.54, 18.48], [-5.87, 3.39, 19.88], [-7.34, 4.24, 20.36], [-5.87, 3.39, 21.65], [-7.35, 4.23, 22.14], [-7.32, 2.53, 23.54], [-5.87, 3.39, 24.92], [-7.26, 4.28, 25.4], [-1.47, 0.85, 6.6], [-2.94, 1.7, 6.94], [-2.93, 0.0, 8.39], [-1.46, 0.85, 9.79], [-2.93, 1.7, 10.26], [-1.47, 0.85, 11.56], [-2.94, 1.7, 12.03], [-2.94, 0.0, 13.43], [-1.47, 0.85, 14.83], [-2.94, 1.7, 15.31], [-1.47, 0.85, 16.61], [-2.94, 1.7, 17.09], [-2.94, 0.0, 18.48], [-1.47, 0.85, 19.88], [-2.94, 1.7, 20.36], [-1.47, 0.85, 21.66], [-2.94, 1.69, 22.13], [-2.93, -0.0, 23.52], [-1.47, 0.84, 24.91], [-2.94, 1.7, 25.4], [-2.93, 3.39, 6.6], [-4.4, 4.24, 6.94], [-4.4, 2.55, 8.39], [-2.93, 3.39, 9.79], [-4.4, 4.24, 10.26], [-2.94, 3.39, 11.56], [-4.41, 4.24, 12.03], [-4.41, 2.54, 13.43], [-2.94, 3.39, 14.83], [-4.41, 4.24, 15.31], [-2.94, 3.39, 16.61], [-4.41, 4.24, 17.09], [-4.41, 2.54, 18.48], [-2.94, 3.39, 19.88], [-4.41, 4.24, 20.36], [-2.94, 3.39, 21.66], [-4.41, 4.24, 22.13], [-4.4, 2.55, 23.54], [-2.94, 3.39, 24.9], [-4.4, 4.25, 25.36], [-7.34, 0.85, 6.6], [-8.81, 1.7, 6.94], [-8.81, 0.0, 8.39], [-7.34, 0.85, 9.79], [-8.81, 1.7, 10.26], [-7.34, 0.85, 11.56], [0.0, 1.7, 12.03], [0.0, 0.0, 13.43], [-7.34, 0.85, 14.83], [0.0, 1.7, 15.31], [-7.34, 0.85, 16.61], [0.0, 1.7, 17.09], [0.0, 0.0, 18.48], [-7.34, 0.85, 19.88], [0.0, 1.7, 20.36], [-7.34, 0.85, 21.66], [-0.0, 1.7, 22.14], [-8.81, 0.02, 23.53], [-7.34, 0.84, 24.89], [-8.81, 1.59, 25.41], [-8.81, 3.39, 6.6], [-1.47, 4.24, 6.94], [-1.46, 2.55, 8.39], [-8.81, 3.39, 9.79], [-1.47, 4.24, 10.26], [0.0, 3.39, 11.56], [-1.47, 4.24, 12.03], [-1.47, 2.54, 13.43], [0.0, 3.39, 14.83], [-1.47, 4.24, 15.31], [0.0, 3.39, 16.61], [-1.47, 4.24, 17.09], [-1.47, 2.54, 18.48], [0.0, 3.39, 19.88], [-1.47, 4.24, 20.36], [-8.81, 3.39, 21.66], [-1.46, 4.24, 22.14], [-1.49, 2.53, 23.55], [-8.81, 3.38, 25.21], [-1.55, 4.28, 25.4], [-7.31, 3.31, 38.23], [-5.11, 2.04, 38.24], [-5.11, 4.58, 38.24], [-7.31, 0.76, 38.33], [-4.39, 0.76, 36.14], [-6.59, 2.03, 36.15], [-6.59, 4.59, 36.15], [-4.39, 3.31, 36.15], [-7.32, 3.31, 34.06], [-5.12, 2.04, 34.06], [-5.12, 4.58, 34.06], [-7.32, 0.76, 34.06], [-4.41, 0.76, 31.94], [-6.6, 2.03, 31.98], [-6.6, 4.58, 31.98], [-4.41, 3.31, 31.98], [-7.34, 3.31, 29.87], [-5.14, 2.03, 29.86], [-5.13, 4.58, 29.85], [-7.33, 0.76, 29.94], [-4.39, 0.75, 27.42], [-6.61, 2.04, 27.84], [-6.6, 4.58, 27.83], [-4.35, 3.27, 27.84], [-2.91, 3.31, 38.23], [-0.7, 2.04, 38.24], [-0.7, 4.58, 38.24], [-2.91, 0.76, 38.33], [0.02, 0.76, 36.14], [-2.19, 2.03, 36.15], [-2.18, 4.59, 36.15], [0.01, 3.31, 36.15], [-2.91, 3.31, 34.06], [-0.72, 2.04, 34.06], [-0.72, 4.58, 34.06], [-2.91, 0.76, 34.06], [-0.01, 0.77, 31.98], [-2.19, 2.03, 31.97], [-2.19, 4.59, 31.97], [-0.0, 3.31, 31.96], [-2.92, 3.31, 29.95], [-0.72, 2.06, 29.86], [-0.72, 4.57, 29.85], [-2.95, 0.78, 29.84], [-8.78, 0.79, 27.84], [-2.16, 2.04, 27.82], [-2.17, 4.57, 27.83], [-8.79, 3.35, 27.25]], "largest_force_eV_per_A": 0.052}, "run_times": ["structure search with the learned potential PET-MAD and D3 (168 atoms): 433 s on 16 vCPUs (AMD EPYC).", "r²SCAN+rVV10 potentials and edges of a bulk crystal in our DFT code (5 atoms): 4 s on 16 vCPUs (AMD EPYC).", "HSE06 band edges of a bulk crystal in our DFT code (5 atoms): 5 s on 16 vCPUs (AMD EPYC).", "r²SCAN+rVV10 relaxation of a slab in our DFT code, 3 runs (48 to 168 atoms): 35 to 460 s each on 16 vCPUs (AMD EPYC).", "r²SCAN+rVV10 single point of a slab in our DFT code, 3 runs (48 to 168 atoms): 57 to 710 s each on 16 vCPUs (Intel Xeon)."]}